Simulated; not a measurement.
{"formula": "CsTi2Br9", "space_group": "P2/c", "property": "Bader charges", "method": {"name": "r²SCAN+rVV10, with Bader's analysis of the density", "program": "our DFT code", "known_error": "In our tests on over 100 crystals, our DFT code's and VASP's mean charges of an element differed by 0.01 e in the median, and by about 0.3 e at most, in perchlorates, where our DFT code's match a calculation with all the electrons."}, "notes": ["Sites are numbered by element in the order of the structure's list, and are given only where an element's atoms differ by 0.05 e or more.", "A Bader charge is not an oxidation state: in a salt it's usually smaller, and in an alloy it also counts how the atoms share the space.", "Our own script averages the atoms' charges, and gives any maximum of the density on a bond between two like atoms of a non-metal or metalloid to those atoms.", "The remaining notes are on the crystal's structure and ground state.", "The gap of a halide in r²SCAN+rVV10 is typically 25 to 35% too narrow, by our tests."], "structure": {"cell": {"a": 9.65, "b": 6.546, "c": 12.737, "beta": 113.08}, "sites": [["Cs", "2e", 0, 0.0903, 0.25], ["Ti", "4g", 0.3257, 0.2491, 0.6319], ["Br", "2f", 0.5, 0.4545, 0.25], ["Br", "4g", 0.1096, 0.4014, 0.6519], ["Br", "4g", 0.2083, 0.0727, 0.0554], ["Br", "4g", 0.2994, 0.4084, 0.4578], ["Br", "4g", 0.4107, 0.0947, 0.8423]], "relaxed_in": "r²SCAN+rVV10", "starting_structure": "a guess, made by putting other elements into another crystal's structure, and relaxing or resizing it with learned potentials"}, "values": {"mean_charges_e": {"Cs": 0.87, "Ti": 1.92, "Br": -0.52}, "charges_of_unlike_sites_e": {"Br1": -0.54, "Br2": -0.52, "Br3": -0.51, "Br4": -0.47, "Br5": -0.58}, "mean_basin_volumes_Å3": {"Cs": 37.1, "Ti": 9.2, "Br": 35.0}}, "ground_state": {"method": "r²SCAN+rVV10", "program": "our DFT code", "energy_above_hull_meV_per_atom": 2, "magnetic_order": "none"}, "run_times": {"this_property": ["Our DFT code, r²SCAN+rVV10 single point with Bader charges (24 atoms, 60 k-points): 30 s on 16 vCPUs (Intel Xeon)."]}}